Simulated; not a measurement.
{"formula": "FrVN2", "space_group": "Fd-3m", "property": "orbital make-up of the electronic states", "method": {"name": "r²SCAN, with Löwdin's projections of the states", "program": "our DFT code", "known_error": "In our tests on 61 crystals, our DFT code and VASP agreed within 0.05 eV on a centre and 1 point on a share nine times in ten, but another choice of orbitals often changes a share by 10 to 60% of itself, and typically moves a centre by 0.1 eV, or by 0.3 for an early metal's d and 0.7 for a metal's p."}, "notes": ["Our DFT code projects the states on free atoms' orbitals, made orthogonal by Löwdin's method, and our own script averages over energy, so counts and shares are approximate.", "A shell's centre is the mean energy of the middle 80% of its filled states, over all its element's atoms, and its marks are the means around their 10% and 90% points. Its count includes its share of the bonds, so a formally empty shell has one too.", "What a shell has below the lowest energy that is counted, as in the 2s bands of N, O and F, is left out, so its count can be short.", "Energies are from the valence-band top, and states are counted down to −12 eV. A shell may have gaps between its marks, so its centre is a mean and needn't be a level. Weight in a distant band can pull a mark far out, and the centre too.", "The shares of the highest filled and the lowest empty state are means over any states that are degenerate with them. Those within 0.3 eV can differ, since a flatter band nearby can outweigh that state.", "The rest of the states lies in shells that aren't named, such as most elements' outer s, or in no orbital, as between the atoms. Most metals' empty p shells aren't projected on, so their neighbours' counts and shares take in part of that weight.", "The values leave out spin–orbit coupling.", "The remaining notes are on the crystal's structure and ground state.", "Nearly all the compounds of Fr from which the hull is built are copies of like elements' compounds, so a missing competing phase is likelier than usual."], "values": {"filled_shells": {"V 3d": {"electrons_per_atom": 3.2, "centre_eV": -3.34, "lower_mark_eV": -4.0, "upper_mark_eV": -1.6}, "N 2p": {"electrons_per_atom": 4.1, "centre_eV": -2.69, "lower_mark_eV": -3.9, "upper_mark_eV": -0.9}}, "shares_within_0.3_eV_of_the_valence_band_top_percent": {"N 2p": 90, "V 3d": 8, "the rest": 2}, "shares_within_0.3_eV_of_the_conduction_band_bottom_percent": {"V 3d": 89, "N 2p": 8, "the rest": 3}, "shares_of_the_highest_filled_state_percent": {"N 2p": 99, "the rest": 1}, "shares_of_the_lowest_empty_state_percent": {"V 3d": 100}}, "structure": {"origin_choice": 2, "cell": {"a": 8.374}, "sites": [["Fr", "8a", 0.125, 0.125, 0.125], ["V", "8b", 0.375, 0.375, 0.375], ["N", "16d", 0.5, 0.5, 0.5]], "relaxed_in": "r²SCAN", "starting_structure": "a guess, made by putting other elements into another crystal's structure, with its cell estimated from like compounds, by learned potentials and a fit to DFT's volumes"}, "ground_state": {"method": "r²SCAN", "program": "our DFT code", "energy_above_hull_meV_per_atom": 0, "magnetic_order": "none"}, "notes_on_the_results": {"notes": ["The remaining notes are on the crystal's structure and ground state.", "At its size, the gap in r²SCAN is typically 20 to 40% too narrow, by our tests, and can be under half the real one."]}, "run_times": {"this_property": ["Our DFT code, r²SCAN single point with density of states (8 atoms, 6×6×6 k-mesh, 12×12×12 k-mesh for the density of states): 14 s on 4 vCPUs (AMD EPYC)."]}}